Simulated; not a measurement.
{"material": "Pm-3m RuAl(110) on Fddd InOF(101)", "family": "metals on semiconductors and insulators", "design": {"substrate": "InOF", "film": "RuAl", "fit": 1}, "method": "One abrupt interface between two stoichiometric slabs in vacuum, at 0 K, with the film strained to the substrate. Indices are on the axes of each space group's standard setting. Each crystal was relaxed beforehand in r²SCAN+rVV10 in VASP. The learned potential PET-MAD ranked its faces and endings, and with D3 chose the arrangement, and but for magnetic metals and some other magnets set the film's thinning and inner displacements and each slab's far face, which DFT holds as they are. r²SCAN+rVV10 in our DFT code (PAW, 480 eV, dipole correction) relaxed up to 6 Å on each side of the interface, and the same atoms of each slab alone, for up to three pairs of endings. The values are those of the pair with the highest work of separation less the cost of its two cuts, which is the potential's less what the bare slabs gain in DFT. Band edges are those of the unstrained bulk crystals in HSE06, plus any spin–orbit shift from r²SCAN in VASP, lined up by the atoms' potentials in each slab's middle, and followed to the interface along any field there.", "check_against_measurements": {"summary": "The barriers were compared with published measurements on 249 pairs, whatever face was measured and with a pair's two barriers related by its measured gap, and were 0.45 eV off for electrons and 0.53 for holes (root mean square), with the largest misses on wide gaps. Their differences between two substrates under one metal beat predicting none, though for electrons only narrowly without the gaps of over 5 eV, but those between two metals on one substrate didn't: they were 0.44 eV off against 0.38, though 70% of those measured at 0.2 eV or more had the right sign. The works were compared with those of 62 pairs, mostly from liquid drops on ceramics or glass and then raised by 28% (the median by which the solid metals' calculated surface energies exceed their liquids' measured surface tensions), and were 0.76 J/m² too high on average, most of all on nitrides, SiC and diamond, and their differences were worse than predicting none (1.04 against 0.54 J/m²). The dipole is unchecked. Where two metals' barriers were calculated to differ by 0.65 eV or more, the measured difference was typically a third of that, so a ranking of metals is the calculation's, and may not hold in real contacts. The 25 electron barriers that were calculated at 0.6 eV or less, with 1.5 eV or more for holes, were 0.5 eV too low on average. About a fifth of the library was added after this comparison: most of its magnets, ordered alloys and semimetals, every crystal of over 24 atoms, and those with Pr, Nd or a noble gas. Eleven electron barriers with those metals, seven of them Cr's, were then 0.77 eV off, or 0.43 without Cr on BN, which was 2.2 eV too low. Three more were stopped unfinished.", "properties": {"electron barrier": {"bar": "missed, with an error in a change of substrate of 0.63 eV, against a bar of 0.40 and 1.31 for predicting no change", "least_change_taken_as_resolved": "0.65 eV"}, "hole barrier": {"bar": "missed, with an error in a change of substrate of 0.80 eV, against a bar of 0.40 and 1.71 for predicting no change", "least_change_taken_as_resolved": "0.8 eV"}}, "failed": {"a barrier's change between two metals on one substrate": "an error of 0.44 eV, against a bar of 0.40 and 0.38 for predicting no change", "work of separation": "an error in a change of 1.04 J/m², against a bar of 0.45 and 0.54 for predicting no change"}}, "known_limit": "Against measurements of liquid metals on crystals with a gap, this method's works of separation did worse than predicting no change. They are those of ideal, clean faces, and can be many times the measured ones, above all on diamond, SiC and nitrides. Our DFT code often warns that a k-mesh, which is shifted off Γ, lacks the crystal's symmetry. For 107 bulk crystals with that warning, the HSE06 gaps were within 0.1 eV of VASP's. Its effect on the slabs is untested.", "warnings": ["Nothing tests how far the two crystals would react in time, or whether this interface could be grown. Other faces, endings or oxygen contents can give very different values."], "caution": "Some of these results are doubtful; see the notes after them.", "substrate": {"formula": "InOF", "space_group": "Fddd", "lattice_lengths_A": [7.045, 8.39, 10.218], "face": "(101)", "cells_in_the_ending": 1, "outer_planes_before_relaxing": "F, O₂ at 0.7 Å, In₄F₂ at 1.5 Å, O₂ at 2.2 Å (the cut goes through a plane of F₂, and leaves it partly filled, with F)", "on_the_relaxed_bare_face": "each element's outermost atom lies at a depth of 0.0 Å for F, 0.6 Å for O and 1.2 Å for In", "hse06_gap_eV": 3.14, "r2scan_rvv10_gap_without_spin_orbit_coupling_eV": 2.12, "spin_orbit_coupling_included": true, "bare_ionisation_energy_eV": 8.41, "bare_electron_affinity_eV": 5.27}, "film": {"formula": "RuAl", "space_group": "Pm-3m", "lattice_lengths_A": [2.979, 2.979, 2.979], "face": "(110)", "cells_in_the_ending": 1, "outer_planes_before_relaxing": "RuAl, RuAl at 2.1 Å", "on_the_relaxed_bare_face": "each element's outermost atom lies at a depth of 0.0 Å for Ru and 0.0 Å for Al", "note": "The lattice lengths are the unstrained crystal's, and the bare levels the strained film's.", "bare_work_function_eV": 4.83}, "fit": "4 cells of RuAl(110) on 1 of InOF(101), with [001] along [10-1], in 52.1 Å² and 132 atoms; the film is strained by +4.2% and −0.4% in the plane and −1.4% along its normal", "values": {"electron_barrier_eV": -0.25, "hole_barrier_eV": 3.4, "work_of_separation_J_per_m2": 1.95, "shortest_distance_across_A": 1.86, "interface_dipole_eV": -0.19}, "standard_errors": {"electron_barrier_eV": 0.25, "hole_barrier_eV": 0.25, "interface_dipole_eV": 0.25}, "definitions": {"electron_barrier_eV": "The substrate's conduction edge less the Fermi level.", "hole_barrier_eV": "The Fermi level less the substrate's valence edge.", "work_of_separation_J_per_m2": "The energy to part the interface into two relaxed slabs, with the film still strained.", "shortest_distance_across_A": "The shortest distance between an atom of the substrate and one of the film.", "interface_dipole_eV": "How far joining raises the film's levels against the substrate's, from where a common vacuum level puts them.", "standard_errors": "Rough allowances for tied endings, a field in a slab, charge in r²SCAN's bands or a semimetal's gap on the k-mesh. They aren't statistical, and leave out the method's own error."}, "search": ["the learned potential PET-MAD, with D3's dispersion, relaxed 32 placings, and has a work of separation of 2.00 J/m² for this one", "InOF ends, before relaxing and in one cell of its face, in F, O₂ at 0.7 Å, In₄F₂ at 1.5 Å, O₂ at 2.2 Å (the cut goes through a plane of F₂, and leaves it partly filled, with F)", "RuAl ends, before relaxing and in one cell of its face, in RuAl, RuAl at 2.1 Å"], "other_endings": [], "bonding": "shortest distance across 1.86 Å (Al–O, the film's atom first); contacts within 1.17 times their covalent radii and 0.7 Å of both atoms' shortest: Al–O 5.8 per nm² at 1.86–1.92 Å, Al–F 3.8 per nm² at 1.88–1.93 Å, Ru–O 5.8 per nm² at 2.27–2.41 Å, Ru–F 1.9 per nm² at 2.28 Å, Ru–In 5.8 per nm² at 2.66–2.67 Å", "structure": {"cell_A": [[6.206, 0.0, 0.0], [0.0, 8.39, 0.0], [0.0, 0.0, 44.8]], "symbols": "F O O In In In In F F O O F F O O In In In In F F O O F F O O In In In In F F O O F F O O In In In In F F O O F F O O In In In In F F O O F F O O In In In In F F O O F F O O In In In In F F O O F Ru Al Ru Al Ru Al Ru Al Ru Al Ru Al Ru Al Ru Al Ru Al Ru Al Ru Al Ru Al Ru Al Ru Al Ru Al Ru Al Ru Al Ru Al Ru Al Ru Al Ru Al Ru Al Ru Al Ru Al", "substrate_atoms": 84, "positions_from_the_learned_potential_A": [[1.41, 7.46, 6.61], [1.52, 2.11, 7.19], [4.69, 8.34, 7.22], [2.55, 3.74, 8.0], [5.91, 6.76, 7.87], [2.68, 0.33, 7.81], [5.84, 1.6, 8.04], [0.92, 5.07, 7.64], [4.14, 5.06, 7.56], [0.79, 0.04, 8.87], [3.88, 2.13, 8.67], [0.13, 3.18, 9.42], [3.12, 7.16, 9.28], [5.75, 6.26, 9.98], [2.62, 4.21, 10.05], [0.7, 7.97, 10.87], [3.8, 2.51, 10.82], [0.67, 4.62, 10.89], [3.79, 5.9, 10.83], [5.34, 1.06, 10.85], [2.33, 1.0, 10.92], [4.91, 4.21, 11.64], [1.83, 6.29, 11.65], [4.34, 7.34, 12.3], [1.24, 3.15, 12.3], [3.74, 2.1, 12.96], [0.64, 0.0, 12.96], [4.89, 3.78, 13.75], [1.79, 6.71, 13.75], [4.89, 0.42, 13.75], [1.79, 1.68, 13.75], [3.34, 5.24, 13.75], [0.24, 5.24, 13.75], [2.94, 0.0, 14.54], [6.04, 2.1, 14.54], [2.34, 3.15, 15.2], [5.45, 7.34, 15.2], [1.75, 6.29, 15.86], [4.85, 4.2, 15.86], [2.9, 7.97, 16.65], [6.0, 2.52, 16.65], [2.9, 4.61, 16.65], [6.0, 5.87, 16.65], [1.34, 1.05, 16.65], [4.45, 1.05, 16.65], [0.94, 4.2, 17.44], [4.05, 6.29, 17.44], [0.34, 7.34, 18.1], [3.45, 3.15, 18.1], [5.95, 2.1, 18.76], [2.85, 0.0, 18.76], [0.9, 3.78, 19.55], [4.0, 6.71, 19.55], [0.9, 0.42, 19.55], [4.0, 1.68, 19.55], [5.55, 5.24, 19.55], [2.45, 5.24, 19.55], [5.15, 0.0, 20.34], [2.05, 2.1, 20.34], [4.55, 3.15, 21.0], [1.45, 7.34, 21.0], [3.98, 6.31, 21.69], [0.86, 4.18, 21.69], [5.3, 7.95, 22.38], [2.09, 2.53, 22.39], [5.1, 4.58, 22.43], [2.0, 5.86, 22.38], [3.57, 0.93, 22.6], [0.45, 1.19, 22.3], [3.15, 4.29, 23.34], [0.01, 6.17, 23.35], [2.13, 7.42, 23.83], [5.37, 3.1, 24.08], [2.04, 2.09, 24.46], [5.34, 0.15, 24.43], [3.23, 3.73, 25.37], [6.2, 6.81, 25.37], [3.24, 0.37, 24.95], [0.16, 1.81, 25.49], [1.63, 5.25, 25.86], [5.29, 4.86, 25.96], [1.49, 0.13, 26.31], [4.29, 1.44, 26.45], [3.77, 6.85, 25.81], [3.48, 0.81, 38.19], [5.03, 2.91, 38.15], [3.48, 2.91, 36.12], [5.03, 0.81, 36.16], [3.47, 0.81, 34.09], [5.03, 2.91, 34.07], [3.47, 2.91, 32.03], [5.03, 0.82, 32.02], [3.46, 0.79, 29.96], [4.99, 2.91, 29.97], [3.47, 2.95, 27.87], [4.97, 0.76, 27.99], [3.48, 5.01, 38.19], [5.03, 7.11, 38.15], [3.48, 7.1, 36.12], [5.03, 5.01, 36.16], [3.47, 5.01, 34.09], [5.03, 7.11, 34.07], [3.48, 7.09, 32.04], [5.03, 5.0, 32.0], [3.47, 5.01, 29.92], [5.03, 7.1, 29.97], [3.51, 7.04, 27.98], [5.04, 4.99, 27.82], [0.37, 0.81, 38.19], [1.92, 2.91, 38.15], [0.37, 2.91, 36.12], [1.92, 0.81, 36.16], [0.37, 0.81, 34.09], [1.92, 2.91, 34.07], [0.37, 2.92, 32.0], [1.92, 0.81, 32.03], [0.38, 0.83, 29.94], [1.96, 2.92, 29.96], [0.36, 2.89, 27.99], [1.92, 0.85, 27.94], [0.37, 5.01, 38.19], [1.92, 7.11, 38.15], [0.37, 7.1, 36.12], [1.92, 5.01, 36.16], [0.37, 5.01, 34.09], [1.92, 7.11, 34.07], [0.37, 7.1, 32.01], [1.92, 5.01, 32.0], [0.37, 5.03, 29.88], [1.95, 7.1, 29.99], [0.41, 7.1, 27.95], [1.93, 4.98, 27.79]], "relaxed_positions_A": [[1.41, 7.46, 6.61], [1.52, 2.11, 7.19], [4.69, 8.34, 7.22], [2.55, 3.74, 8.0], [5.91, 6.76, 7.87], [2.68, 0.33, 7.81], [5.84, 1.6, 8.04], [0.92, 5.07, 7.64], [4.14, 5.06, 7.56], [0.79, 0.04, 8.87], [3.88, 2.13, 8.67], [0.13, 3.18, 9.42], [3.12, 7.16, 9.28], [5.75, 6.26, 9.98], [2.62, 4.21, 10.05], [0.7, 7.97, 10.87], [3.8, 2.51, 10.82], [0.67, 4.62, 10.89], [3.79, 5.9, 10.83], [5.34, 1.06, 10.85], [2.33, 1.0, 10.92], [4.91, 4.21, 11.64], [1.83, 6.29, 11.65], [4.34, 7.34, 12.3], [1.24, 3.15, 12.3], [3.74, 2.1, 12.96], [0.64, 0.0, 12.96], [4.89, 3.78, 13.75], [1.79, 6.71, 13.75], [4.89, 0.42, 13.75], [1.79, 1.68, 13.75], [3.34, 5.24, 13.75], [0.24, 5.24, 13.75], [2.94, 0.0, 14.54], [6.04, 2.1, 14.54], [2.34, 3.15, 15.2], [5.45, 7.34, 15.2], [1.75, 6.29, 15.86], [4.85, 4.2, 15.86], [2.9, 7.97, 16.65], [6.0, 2.52, 16.65], [2.9, 4.61, 16.65], [6.0, 5.87, 16.65], [1.34, 1.05, 16.65], [4.45, 1.05, 16.65], [0.94, 4.2, 17.44], [4.05, 6.29, 17.44], [0.34, 7.34, 18.1], [3.45, 3.15, 18.1], [5.95, 2.1, 18.76], [2.85, 0.0, 18.76], [0.9, 3.78, 19.55], [4.0, 6.71, 19.55], [0.9, 0.42, 19.55], [4.0, 1.68, 19.55], [5.55, 5.24, 19.55], [2.45, 5.24, 19.55], [5.15, 0.0, 20.34], [2.05, 2.1, 20.34], [4.55, 3.15, 21.0], [1.45, 7.34, 21.0], [3.97, 6.3, 21.67], [0.85, 4.2, 21.66], [5.23, 7.99, 22.43], [2.05, 2.52, 22.42], [5.09, 4.61, 22.45], [1.98, 5.85, 22.4], [3.55, 0.96, 22.44], [0.44, 1.14, 22.26], [3.13, 4.27, 23.33], [-0.03, 6.23, 23.38], [2.18, 7.43, 23.72], [5.54, 3.12, 23.92], [2.04, 2.04, 24.46], [5.2, 0.24, 24.5], [3.23, 3.68, 25.4], [6.1, 6.84, 25.44], [3.14, 0.31, 25.0], [0.13, 1.88, 25.53], [1.68, 5.21, 25.92], [5.34, 4.83, 26.0], [1.31, 0.03, 26.23], [3.63, 0.81, 27.01], [3.76, 6.74, 25.75], [3.55, 0.82, 38.25], [5.1, 2.92, 38.21], [3.55, 2.92, 36.17], [5.1, 0.82, 36.22], [3.55, 0.82, 34.14], [5.1, 2.92, 34.12], [3.55, 2.93, 32.08], [5.11, 0.82, 32.07], [3.52, 0.83, 30.05], [5.07, 2.93, 30.02], [3.52, 2.9, 27.92], [5.15, 0.84, 28.08], [3.55, 5.02, 38.25], [5.1, 7.11, 38.21], [3.55, 7.11, 36.17], [5.1, 5.01, 36.22], [3.55, 5.02, 34.14], [5.1, 7.11, 34.12], [3.55, 7.09, 32.11], [5.11, 5.01, 32.01], [3.53, 5.01, 29.94], [5.05, 7.12, 30.03], [3.58, 7.15, 27.99], [4.98, 4.99, 27.84], [0.44, 0.82, 38.25], [2.0, 2.92, 38.21], [0.44, 2.92, 36.17], [1.99, 0.82, 36.22], [0.44, 0.82, 34.14], [1.99, 2.92, 34.12], [0.44, 2.93, 32.06], [1.99, 0.82, 32.09], [0.49, 0.82, 30.01], [2.0, 2.93, 29.98], [0.38, 2.9, 27.98], [1.89, 0.84, 27.83], [0.44, 5.02, 38.25], [2.0, 7.11, 38.21], [0.44, 7.11, 36.17], [1.99, 5.01, 36.22], [0.44, 5.02, 34.14], [1.99, 7.11, 34.12], [0.44, 7.1, 32.06], [1.97, 5.01, 32.01], [0.44, 5.06, 29.82], [2.07, 7.12, 30.05], [0.45, 7.09, 28.05], [2.07, 5.01, 27.8]], "largest_force_eV_per_A": 0.024}, "notes_on_the_results": {"warnings": ["InOF's bare levels, and so the dipole, are those of its partly filled plane, and may be far from a real surface's. So may the line-up, where the crystals hardly bond.", "The Fermi level has reached r²SCAN's own conduction band, whose carriers hold it back, so the barriers are less sure. The edges are read just behind the relaxed atoms.", "A negative barrier's size isn't reliable, since the edges were corrected after the charge had settled, and the k-mesh misses the band's extremum. It means that there is little or no barrier, and that the other is about the gap.", "The joined cell has rearranged, moving an atom of O in InOF by 1.7 Å, and another search could end elsewhere.", "The crystals have begun to react or mix, and the values include that. These atoms have lost at least half of their shortest bonds to their own crystal, and are bonded to the other: 1 O of InOF (from In to Al)."]}, "run_times": ["structure search with the learned potential PET-MAD and D3 (132 atoms): 357 s on 16 vCPUs (AMD EPYC).", "r²SCAN+rVV10 potentials and edges of a bulk crystal in our DFT code (12 atoms): 18 s on 16 vCPUs (AMD EPYC).", "HSE06 band edges of a bulk crystal in our DFT code (12 atoms): 10 s on 16 vCPUs (AMD EPYC).", "r²SCAN+rVV10 relaxation of a slab in our DFT code, 3 runs (48 to 132 atoms): 56 to 469 s each on 16 vCPUs (AMD EPYC, Intel Xeon).", "r²SCAN+rVV10 single point of a slab in our DFT code, 3 runs (48 to 132 atoms): 64 to 234 s each on 16 vCPUs (AMD EPYC, Intel Xeon)."]}